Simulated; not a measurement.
{"formula": "Mg2NbNi9", "space_group": "P4/mmm", "property": "magnetocrystalline anisotropy and orbital moments", "method": {"name": "r²SCAN with spin–orbit coupling, in the projected form, by second variation, summed by tetrahedra, without the spins' canting", "program": "dft", "known_error": "On 20 ferromagnetic metals in our tests, given their measured structures and orders, it had the measured easy direction for 16 and the anisotropy constant within a factor of two for 10, but another order can reverse its sign. r²SCAN has no unique form for spins that can tilt. On 60 random magnets with small cells, in the DFT code but with smearing, older PAW data and coarser k-meshes, the spin–orbit part in its multicollinear form, which we trust less, differed from the projected form's by a median of 21%, and had the other sign for 6."}, "notes": ["These values belong to the calculated collinear order, which may well not be the real one, and another order would have others.", "The anisotropy is for 0 K, and includes the dipolar energy. We haven't tested the orbital moments against measurements.", "An element's sites are numbered as they come in the structure.", "The remaining notes are on the crystal's structure and ground state.", "r²SCAN can give a metal moments that are too large, or that the real one lacks, and can choose the wrong order."], "caution": "The crystal's structure or ground state is in some doubt; see the notes after the results.", "structure": {"cell": {"a": 3.622, "c": 10.807}, "sites": [["Mg", "2g", 0, 0, 0.3346], ["Nb", "1a", 0, 0, 0], ["Ni", "1c", 0.5, 0.5, 0], ["Ni", "2e", 0, 0.5, 0.5], ["Ni", "2h", 0.5, 0.5, 0.3331], ["Ni", "4i", 0, 0.5, 0.1654]], "relaxed_in": "r²SCAN", "starting_structure": "a guess, made by putting other elements into a structure that a learned potential had relaxed, and scaling its cell"}, "values": {"anisotropy_constant_MJ_per_m3": 0.12, "anisotropy_energy_meV_per_magnetic_atom": 0.028, "easy_axis": "c", "direction_is_clear_of_the_k_point_error": true, "spin_magnetisation_T": 0.19, "orbital_moments_μB": {"spins along c": {"Ni2": 0.039, "Ni3": 0.031, "Ni4": 0.01}, "spins along a": {"Ni2": 0.039, "Ni3": 0.036, "Ni4": 0.008}}}, "ground_state": {"method": "r²SCAN", "program": "dft", "energy_above_hull_meV_per_atom": 39, "magnetic_order": "ferromagnetic", "kind_of_order_is_decided_in_this_method": false}, "notes_on_the_results": {"notes": ["Spin–orbit coupling is added to the collinear state by second variation. In r²SCAN the spin moments within atomic spheres are Nb −0.06, Ni2 0.59, Ni3 0.50, Ni4 0.15 μB.", "The easy axis is c. Spins at right angles to it, along a, cost 0.0276 meV per magnetic atom more, so K = 0.125 MJ/m³, to within about 0.010 from the k-points and how they are summed.", "In meV per magnetic atom, the energy along a less that along c is made of +0.0282 from spin–orbit coupling in second variation with smearing, +0.0010 from removing the smearing and −0.0015 from the dipolar fields between the atoms (without a sample's shape). Half the change in each element's spin–orbit energy is Mg −0.0002, Nb −0.0013, Ni +0.0289. That splits what two elements cause together equally between them, and would add up to the first part if second order were exact.", "Orbital moments are means over a site's atoms, projected on orthogonalised (Löwdin) atomic orbitals, in second variation, and positive where parallel to the atom's spin.", "The anisotropy field 2|K|/M would be 1.69 T and the hardness 2.13, but no field, magnetic hardness or energy product is given as a value where μ₀M is under 0.2 T.", "The dipolar part is summed over the spin density of the run without spin–orbit coupling. It leaves out each atom's field on itself, taking an atom to be all the points that lie nearest to it.", "In its projected form, r²SCAN sees the spin density only along the direction that is being tested, so a tilt of the spins away from that direction has no exchange field. Symmetry lets the spins cant when they lie along some of these directions. The projected form leaves out the energy of that canting, which can exceed the whole anisotropy, and reverse its sign.", "The finest k-mesh has 2,304 points. The directions' energies are summed on it by tetrahedra, which have no smearing but converge more slowly with the k-mesh. The density, the spin and orbital moments and the elements' shares have a Gaussian smearing of 0.1 eV. The PAW data and the cutoff, of 528 eV, are the defaults of the DFT code.", "The remaining notes are on the crystal's structure and ground state.", "The magnetic order is undecided, since the lowest states are too close to rank with confidence."]}, "run_times": {"this_property": ["r²SCAN single point (12 atoms, 288 k-points, spin-polarised): 29 s on 4 vCPUs (Intel Xeon).", "NumPy and SciPy, dipolar sum over the spin density: 7 s on 4 vCPUs (Intel Xeon).", "r²SCAN single point with force-theorem magnetic anisotropy, continued from the converged state (12 atoms, 288 k-points, 2,304-point k-mesh for the non-self-consistent bands, spin-polarised): 3.8 min on 4 vCPUs (Intel Xeon).", "Together these used 17 vCPU-minutes."]}}